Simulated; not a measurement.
{"formula": "Mn9S8", "space_group": "Fm-3m", "property": "magnetic ground state among collinear orders", "method": {"name": "r²SCAN", "program": "dft", "known_error": "On metals of V to Ni other than oxides and halides in our tests, it told rightly whether a magnet has a net moment or is an antiferromagnet in 82 of 96, made strong magnets' net moments 14% too large on average, and gave moments to 13 of 22 that have no magnetic order. Its competing phases and elements may have used any of our builds. Put on one zero, their energies agreed within 0.13 meV per atom in nine of ten, but about one magnetic run in fifty ended in another state."}, "notes": ["The moments are spins alone, and a site's is that within a sphere whose radius is about 0.4 of its atom's shortest bond.", "A label such as Mn1 counts that element's sites, in the structure's order.", "Plain r²SCAN's moments in the antiferromagnetic metals that we tested were about right where the measured ones are large, but 1 to 2 μB too high where those are about 2 μB or less. Plain r²SCAN also gives moments, small or large, to many metals that have no magnetic order.", "r²SCAN's large moments on Mn made several metals' volumes over 5% too large in our tests."], "caution": "Some of these results are doubtful; see the notes after them.", "values": {"magnetic_order": "antiferromagnetic", "kind_of_order_is_decided_in_this_method": true, "net_moment_μB_per_formula_unit": 0.0, "site_moments_μB": {"Mn1": [4.42, -4.42], "Mn2": [3.8, -3.8]}, "list_of_orders": [{"order": "the ground state's order (spins opposed in all of the Mn2–Mn2 pairs at 2.89 Å, 2/3 at 3.84 Å and half of the Mn1–Mn2 pairs at 4.64 Å)", "energy_meV_per_magnetic_atom": -179}, {"order": "spins opposed in 2/3 of the Mn2–Mn2 pairs at 2.89 Å, 2/3 at 3.84 Å and half of the Mn1–Mn2 pairs at 4.64 Å", "energy_meV_per_magnetic_atom": -146}, {"order": "spins opposed in 2/3 of the Mn2–Mn2 pairs at 2.89 Å, half at 3.84 Å and half of the Mn1–Mn2 pairs at 4.64 Å", "energy_meV_per_magnetic_atom": -132}, {"order": "spins opposed in none of the Mn2–Mn2 pairs at 2.89 Å, none at 3.84 Å and all of the Mn1–Mn2 pairs at 4.64 Å", "energy_meV_per_magnetic_atom": 0}]}, "structure": {"cell": {"a": 10.961}, "sites": [["Mn", "4a", 0, 0, 0], ["Mn", "32f", 0.3726, 0.3726, 0.3726], ["S", "8c", 0.25, 0.25, 0.25], ["S", "24e", 0.2451, 0, 0]], "relaxed_in": "r²SCAN", "starting_structure": "a guess, made by putting other elements into another crystal's structure, and relaxing or resizing it with learned potentials"}, "ground_state": {"method": "r²SCAN", "program": "dft", "energy_above_hull_meV_per_atom": 136}, "notes_on_the_results": {"notes": ["By their coarse meshes of k-points, the list's energies can be several meV off.", "Learned potentials relaxed some other structures of this formula and put them higher, and DFT didn't calculate them, so one may still be lower.", "Spins are opposed in all of the Mn2–Mn2 pairs at 2.79 Å and in 2/3 at 3.80 Å.", "This is the lowest state found from 31 collinear starts. The list's distances and energies, per Mn, are from rougher runs with fewer k-points, on the structure relaxed from parallel spins. With the two compared states relaxed and with the full k-points, this state lies 218 meV per Mn below the state that parallel spins led to. Some spins of a parallel start turned over by themselves, so there is no relaxed parallel state to compare with. The list leaves out further states, from −131 up.", "In its magnetic order, a distortion strains the crystal by up to 0.4% and shifts atoms by up to 0.02 Å, which is averaged out in the structure that is given. Before that averaging, Mn1 has 6 S (2 at 2.67 and 4 at 2.69 Å)."]}}